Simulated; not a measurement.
{"material": "P4/nmm NdOBr(001) on I4/mmm Ba₂ZrS₄(001)", "family": "junctions of semiconductors and insulators", "design": {"substrate": "Ba2ZrS4", "film": "NdOBr", "fit": 1}, "method": "One abrupt interface between two stoichiometric slabs in vacuum, at 0 K, with the film strained to the substrate. Indices are on the axes of each space group's standard setting. Each crystal was relaxed beforehand in r²SCAN+rVV10 in VASP. The learned potential PET-MAD ranked its faces and endings, and with D3 chose the arrangement, and but for magnetic metals and some other magnets set the film's thinning and inner displacements and each slab's far face, which DFT holds as they are. r²SCAN+rVV10 in our DFT code (PAW, 480 eV, dipole correction) relaxed up to 6 Å on each side of the interface, and the same atoms of each slab alone, for up to three pairs of endings. The values are those of the pair with the highest work of separation less the cost of its two cuts, which is the potential's less what the bare slabs gain in DFT. Band edges are those of the unstrained bulk crystals in HSE06, plus any spin–orbit shift from r²SCAN in VASP, lined up by the atoms' potentials in each slab's middle, and followed to the interface along any field there.", "check_against_measurements": {"summary": "The valence offsets were compared with published measurements on 103 pairs, whatever face was measured, and the conduction offsets on 40, many of them derived from measured gaps. They were 0.91 and 0.93 eV off (root mean square). Half of the valence offsets were within 0.38 eV, but 19 missed by over 1 eV, and the worst by 3.9 eV. Sorted afterwards, those with a face that is said to be made neutral by a partly filled plane, or with a warning of a field, did no better than predicting no change, and those with a gap of over 6 eV were about 1.2 eV off. The work and the dipole are unchecked. About a fifth of the library was added after this comparison: most of its magnets, ordered alloys and semimetals, every crystal of over 24 atoms, and those with Pr, Nd or a noble gas.", "properties": {"valence offset": {"bar": "missed, with a mean error in a change of 0.92 eV, against a bar of 0.35 and 1.76 for predicting no change", "least_change_taken_as_resolved": "0.95 eV"}, "conduction offset": {"bar": "missed, with a mean error in a change of 0.70 eV, against a bar of 0.35 and 1.42 for predicting no change", "least_change_taken_as_resolved": "0.95 eV"}}}, "known_limit": "Our DFT code often warns that a k-mesh, which is shifted off Γ, lacks the crystal's symmetry. For 107 bulk crystals with that warning, the HSE06 gaps were within 0.1 eV of VASP's. Its effect on the slabs is untested.", "warnings": ["The 4f electrons of Nd are held in the core, as for a trivalent atom, by pslibrary's PAW files with an added f projector that was set by agreement with VASP.", "In real NdOBr, 4f levels can lie inside this gap, which may then be narrower by half an eV or more, and neither code has them.", "Nothing tests how far the two crystals would react in time, or whether this interface could be grown. Other faces, endings or oxygen contents can give very different values."], "substrate": {"formula": "Ba2ZrS4", "space_group": "I4/mmm", "lattice_lengths_A": [4.958, 4.958, 15.764], "face": "(001)", "cells_in_the_ending": 1, "outer_planes_before_relaxing": "S, Ba at 0.3 Å, ZrS₂ at 2.6 Å", "on_the_relaxed_bare_face": "each element's outermost atom lies at a depth of 0.0 Å for S, 0.4 Å for Ba and 2.5 Å for Zr", "hse06_gap_eV": 1.36, "r2scan_rvv10_gap_without_spin_orbit_coupling_eV": 0.9, "spin_orbit_coupling_included": true, "bare_ionisation_energy_eV": 4.93, "bare_electron_affinity_eV": 3.57}, "film": {"formula": "NdOBr", "space_group": "P4/nmm", "lattice_lengths_A": [4.047, 4.047, 7.501], "face": "(001)", "cells_in_the_ending": 1, "outer_planes_before_relaxing": "Br, Nd at 1.5 Å, O₂ at 2.7 Å", "on_the_relaxed_bare_face": "each element's outermost atom lies at a depth of 0.0 Å for Br, 1.7 Å for Nd and 2.9 Å for O", "note": "The lattice lengths are the unstrained crystal's, and the bare levels the strained film's.", "hse06_gap_eV": 5.5, "r2scan_rvv10_gap_without_spin_orbit_coupling_eV": 4.92, "spin_orbit_coupling_included": true, "bare_ionisation_energy_eV": 7.55, "bare_electron_affinity_eV": 2.06}, "fit": "8 cells of NdOBr(001) on 5 of Ba₂ZrS₄(001), with [1-10] along [2-10], in 122.9 Å² and 249 atoms; the film is strained by −3.1% and −3.1% in the plane and +5.8% along its normal", "values": {"valence_offset_eV": -2.59, "conduction_offset_eV": 1.54, "work_of_separation_J_per_m2": 0.24, "shortest_distance_across_A": 3.34, "interface_dipole_eV": 0.03, "alignment": "straddling (type I), with the lower conduction edge in Ba₂ZrS₄ and the higher valence edge in Ba₂ZrS₄"}, "standard_errors": {}, "definitions": {"valence_offset_eV": "The film's valence edge less the substrate's.", "conduction_offset_eV": "The film's conduction edge less the substrate's.", "work_of_separation_J_per_m2": "The energy to part the interface into two relaxed slabs, with the film still strained.", "shortest_distance_across_A": "The shortest distance between an atom of the substrate and one of the film.", "interface_dipole_eV": "How far joining raises the film's levels against the substrate's, from where a common vacuum level puts them."}, "search": ["the learned potential PET-MAD, with D3's dispersion, relaxed 32 placings, and has a work of separation of 0.30 J/m² for this one", "Ba₂ZrS₄ ends, before relaxing and in one cell of its face, in S, Ba at 0.3 Å, ZrS₂ at 2.6 Å", "NdOBr ends, before relaxing and in one cell of its face, in Br, Nd at 1.5 Å, O₂ at 2.7 Å", "the potential has no spin, and was given La in place of Nd"], "other_endings": [], "bonding": "shortest distance across 3.34 Å (Br–S, the film's atom first); contacts within 1.17 times their covalent radii and 0.7 Å of both atoms' shortest: Br–Ba 2.4 per nm² at 3.50–3.69 Å", "structure": {"cell_A": [[4.958, 9.917, 0.0], [-9.917, 4.958, 0.0], [0.0, 0.0, 60.48]], "symbols": "S Ba Zr S S Ba S S Ba Zr S S Ba S S Ba Zr S S Ba S S Ba Zr S S Ba S S Ba Zr S S Ba S S Ba Zr S S Ba S S Ba Zr S S Ba S S Ba Zr S S Ba S S Ba Zr S S Ba S S Ba Zr S S Ba S S Ba Zr S S Ba S S Ba Zr S S Ba S S Ba Zr S S Ba S S Ba Zr S S Ba S S Ba Zr S S Ba S Br Nd O O Nd Br Br Nd O O Nd Br Br Nd O O Nd Br Br Nd O O Nd Br Br Nd O O Nd Br Br Nd O O Nd Br Br Nd O O Nd Br Br Nd O O Nd Br Br Nd O O Nd Br Br Nd O O Nd Br Br Nd O O Nd Br Br Nd O O Nd Br Br Nd O O Nd Br Br Nd O O Nd Br Br Nd O O Nd Br Br Nd O O Nd Br Br Nd O O Nd Br Br Nd O O Nd Br Br Nd O O Nd Br Br Nd O O Nd Br Br Nd O O Nd Br Br Nd O O Nd Br Br Nd O O Nd Br Br Nd O O Nd Br", "substrate_atoms": 105, "positions_from_the_learned_potential_A": [[-0.01, 9.91, 7.32], [-2.47, 7.44, 7.75], [0.0, 9.91, 9.86], [-2.48, 9.91, 9.89], [0.01, 7.44, 9.89], [-2.48, 7.44, 12.13], [-4.96, 4.96, 12.47], [-2.48, 7.44, 15.19], [-4.96, 4.96, 15.54], [-2.48, 7.44, 17.77], [-0.0, 7.44, 17.77], [-2.48, 9.92, 17.77], [-0.0, 9.92, 20.01], [-2.48, 7.44, 20.35], [-0.0, 9.92, 23.08], [-2.48, 7.44, 23.42], [-4.96, 4.95, 25.72], [-2.49, 4.99, 25.6], [-4.96, 7.44, 25.86], [-2.35, 7.36, 27.89], [-5.0, 4.73, 28.21], [-4.96, 4.95, 7.32], [-2.47, 12.39, 7.75], [-4.96, 4.96, 9.86], [-7.44, 4.96, 9.89], [-4.95, 2.48, 9.89], [-2.48, 12.4, 12.13], [-4.96, 9.92, 12.47], [-2.48, 12.4, 15.19], [-4.96, 9.92, 15.54], [-2.48, 12.4, 17.77], [-0.0, 12.4, 17.77], [-7.44, 4.96, 17.77], [-4.96, 4.96, 20.01], [-2.48, 12.4, 20.35], [-4.96, 4.96, 23.08], [-2.48, 12.4, 23.42], [-4.95, 9.92, 25.74], [-2.47, 9.86, 25.69], [-4.94, 12.41, 25.55], [-2.49, 12.45, 27.87], [-4.9, 10.27, 28.19], [-4.96, 9.91, 7.32], [-7.43, 7.44, 7.75], [-4.96, 9.91, 9.86], [-7.44, 9.91, 9.89], [-4.95, 7.44, 9.89], [-7.44, 7.44, 12.13], [-9.92, 4.96, 12.47], [-7.44, 7.44, 15.19], [-9.92, 4.96, 15.54], [-7.44, 7.44, 17.77], [-4.96, 7.44, 17.77], [2.48, 4.96, 17.77], [-4.96, 9.92, 20.01], [-7.44, 7.44, 20.35], [-4.96, 9.92, 23.08], [-7.44, 7.44, 23.42], [4.95, 9.91, 25.68], [-7.44, 4.98, 25.63], [0.0, 2.48, 25.59], [-7.6, 7.37, 27.87], [0.01, 0.07, 28.21], [4.95, 9.91, 7.32], [2.49, 7.44, 7.75], [-4.96, 14.87, 9.86], [2.48, 9.91, 9.89], [-4.95, 12.39, 9.89], [2.48, 7.44, 12.13], [0.0, 4.96, 12.47], [2.48, 7.44, 15.19], [0.0, 4.96, 15.54], [2.48, 7.44, 17.77], [-4.96, 12.4, 17.77], [2.48, 9.92, 17.77], [4.96, 9.92, 20.01], [2.48, 7.44, 20.35], [4.96, 9.92, 23.08], [2.48, 7.44, 23.42], [-0.01, 4.95, 25.7], [-7.44, 9.89, 25.73], [0.03, 7.42, 25.65], [2.56, 7.52, 27.85], [-0.18, 4.86, 28.21], [-0.01, 4.95, 7.32], [-2.47, 2.48, 7.75], [0.0, 4.96, 9.86], [-2.48, 4.96, 9.89], [0.01, 2.48, 9.89], [-2.48, 2.48, 12.13], [0.0, 9.92, 12.47], [-2.48, 2.48, 15.19], [0.0, 9.92, 15.54], [-2.48, 2.48, 17.77], [-0.0, 2.48, 17.77], [-2.48, 4.96, 17.77], [-0.0, 4.96, 20.01], [-2.48, 2.48, 20.35], [-0.0, 4.96, 23.08], [-2.48, 2.48, 23.42], [0.0, 9.91, 25.71], [2.49, 9.92, 25.59], [-0.02, 12.38, 25.6], [-2.5, 2.47, 27.79], [0.17, 9.83, 28.21], [-1.29, 4.46, 53.16], [-0.05, 6.94, 51.49], [-1.91, 6.32, 50.2], [0.57, 5.08, 50.2], [-1.29, 4.46, 48.91], [-0.05, 6.94, 47.3], [-1.29, 4.46, 45.01], [-0.05, 6.94, 43.42], [-1.91, 6.32, 42.19], [0.57, 5.08, 42.19], [-1.29, 4.46, 40.95], [-0.05, 6.94, 39.36], [-1.29, 4.46, 37.07], [-0.05, 6.94, 35.48], [-1.89, 6.32, 34.2], [0.57, 5.07, 34.17], [-1.28, 4.48, 32.88], [-0.06, 6.98, 31.2], [1.19, 9.42, 53.16], [-2.53, 1.98, 51.49], [0.57, 11.28, 50.2], [3.05, 10.04, 50.2], [1.19, 9.42, 48.91], [-2.53, 1.98, 47.3], [1.19, 9.42, 45.01], [-2.53, 1.98, 43.42], [0.57, 11.28, 42.19], [3.05, 10.04, 42.19], [1.19, 9.42, 40.95], [-2.53, 1.98, 39.36], [1.19, 9.42, 37.07], [-2.52, 1.98, 35.44], [0.57, 11.29, 34.15], [3.04, 10.04, 34.13], [1.17, 9.42, 32.87], [-2.54, 2.0, 31.18], [-0.05, 0.74, 53.16], [1.19, 3.22, 51.49], [-0.67, 2.6, 50.2], [-8.11, 6.32, 50.2], [-0.05, 0.74, 48.91], [1.19, 3.22, 47.3], [-0.05, 0.74, 45.01], [1.19, 3.22, 43.42], [-0.67, 2.6, 42.19], [-8.11, 6.32, 42.19], [-0.05, 0.74, 40.95], [1.19, 3.22, 39.36], [-0.05, 0.74, 37.07], [1.18, 3.21, 35.47], [-0.66, 2.59, 34.13], [-8.11, 6.3, 34.17], [-0.04, 0.73, 32.86], [1.26, 3.19, 31.19], [-6.25, 6.94, 53.16], [-5.01, 9.42, 51.49], [-6.86, 8.8, 50.2], [-4.39, 7.56, 50.2], [-6.25, 6.94, 48.91], [-5.01, 9.42, 47.3], [-6.25, 6.94, 45.01], [-5.01, 9.42, 43.42], [-6.87, 8.8, 42.19], [-4.39, 7.56, 42.19], [-6.25, 6.94, 40.95], [-5.01, 9.42, 39.36], [-6.25, 6.94, 37.07], [-5.01, 9.42, 35.51], [-6.87, 8.79, 34.22], [-4.38, 7.55, 34.23], [-6.23, 6.94, 32.94], [-5.02, 9.36, 31.35], [2.43, 5.7, 53.16], [3.67, 8.18, 51.49], [1.81, 7.56, 50.2], [-5.63, 11.28, 50.2], [2.43, 5.7, 48.91], [3.67, 8.18, 47.3], [2.43, 5.7, 45.01], [3.67, 8.18, 43.42], [1.81, 7.56, 42.19], [-5.63, 11.28, 42.19], [2.43, 5.7, 40.95], [3.67, 8.18, 39.36], [2.43, 5.7, 37.07], [3.66, 8.19, 35.47], [1.8, 7.57, 34.17], [-5.64, 11.28, 34.2], [2.43, 5.69, 32.93], [3.64, 8.11, 31.19], [-3.77, 11.9, 53.16], [-7.49, 4.46, 51.49], [-4.39, 13.76, 50.2], [-1.91, 12.52, 50.2], [-3.77, 11.9, 48.91], [-7.49, 4.46, 47.3], [-3.77, 11.9, 45.01], [-7.49, 4.46, 43.42], [-4.39, 13.76, 42.19], [-1.91, 12.52, 42.19], [-3.77, 11.9, 40.95], [-7.49, 4.46, 39.36], [-3.77, 11.9, 37.07], [-7.5, 4.46, 35.47], [-4.4, 13.76, 34.16], [-1.91, 12.53, 34.18], [-3.78, 11.88, 32.92], [-7.48, 4.44, 31.18], [-5.01, 3.22, 53.16], [-3.77, 5.7, 51.49], [-5.63, 5.08, 50.2], [-3.15, 3.84, 50.2], [-5.01, 3.22, 48.91], [-3.77, 5.7, 47.3], [-5.01, 3.22, 45.01], [-3.77, 5.7, 43.42], [-5.63, 5.08, 42.19], [-3.15, 3.84, 42.19], [-5.01, 3.22, 40.95], [-3.77, 5.7, 39.36], [-5.01, 3.22, 37.07], [-3.76, 5.69, 35.49], [-5.62, 5.07, 34.19], [-3.14, 3.84, 34.15], [-5.02, 3.23, 32.88], [-3.71, 5.78, 31.24], [-2.53, 8.18, 53.16], [-1.29, 10.66, 51.49], [-3.15, 10.04, 50.2], [-0.67, 8.8, 50.2], [-2.53, 8.18, 48.91], [-1.29, 10.66, 47.3], [-2.53, 8.18, 45.01], [-1.29, 10.66, 43.42], [-3.15, 10.04, 42.19], [-0.67, 8.8, 42.19], [-2.53, 8.18, 40.95], [-1.29, 10.66, 39.36], [-2.53, 8.18, 37.07], [-1.28, 10.67, 35.48], [-3.15, 10.05, 34.22], [-0.66, 8.81, 34.19], [-2.54, 8.19, 32.95], [-1.38, 10.69, 31.23]], "relaxed_positions_A": [[-0.01, 9.91, 7.32], [-2.47, 7.44, 7.75], [0.0, 9.91, 9.86], [-2.48, 9.91, 9.89], [0.01, 7.44, 9.89], [-2.48, 7.44, 12.13], [-4.96, 4.96, 12.47], [-2.48, 7.44, 15.19], [-4.96, 4.96, 15.54], [-2.48, 7.44, 17.77], [0.0, 7.44, 17.77], [-2.48, 9.92, 17.77], [0.0, 9.92, 20.01], [-2.48, 7.44, 20.35], [0.0, 9.92, 23.08], [-2.48, 7.44, 23.42], [-4.96, 4.96, 25.7], [-2.49, 4.97, 25.64], [-4.96, 7.44, 25.79], [-2.37, 7.35, 27.84], [-5.01, 4.82, 28.23], [-4.96, 4.95, 7.32], [-2.47, 12.39, 7.75], [-4.96, 4.96, 9.86], [-7.44, 4.96, 9.89], [-4.95, 2.48, 9.89], [-2.48, 12.4, 12.13], [-4.96, 9.92, 12.47], [-2.48, 12.4, 15.19], [-4.96, 9.92, 15.54], [-2.48, 12.4, 17.77], [0.0, 12.4, 17.77], [-7.44, 4.96, 17.77], [-4.96, 4.96, 20.01], [-2.48, 12.4, 20.35], [-4.96, 4.96, 23.08], [-2.48, 12.4, 23.42], [-4.95, 9.92, 25.71], [-2.47, 9.88, 25.71], [-4.94, 12.41, 25.61], [-2.49, 12.45, 27.83], [-4.95, 10.16, 28.21], [-4.96, 9.91, 7.32], [-7.43, 7.44, 7.75], [-4.96, 9.91, 9.86], [-7.44, 9.91, 9.89], [-4.95, 7.44, 9.89], [-7.44, 7.44, 12.13], [-9.92, 4.96, 12.47], [-7.44, 7.44, 15.19], [-9.92, 4.96, 15.54], [-7.44, 7.44, 17.77], [-4.96, 7.44, 17.77], [2.48, 4.96, 17.77], [-4.96, 9.92, 20.01], [-7.44, 7.44, 20.35], [-4.96, 9.92, 23.08], [-7.44, 7.44, 23.42], [4.96, 9.91, 25.66], [-7.44, 4.98, 25.65], [-0.01, 2.48, 25.62], [-7.58, 7.41, 27.83], [0.01, 0.07, 28.24], [4.95, 9.91, 7.32], [2.49, 7.44, 7.75], [-4.96, 14.87, 9.86], [2.48, 9.91, 9.89], [-4.95, 12.39, 9.89], [2.48, 7.44, 12.13], [0.0, 4.96, 12.47], [2.48, 7.44, 15.19], [0.0, 4.96, 15.54], [2.48, 7.44, 17.77], [-4.96, 12.4, 17.77], [2.48, 9.92, 17.77], [4.96, 9.92, 20.01], [2.48, 7.44, 20.35], [4.96, 9.92, 23.08], [2.48, 7.44, 23.42], [0.0, 4.95, 25.67], [-7.44, 9.9, 25.71], [0.02, 7.43, 25.66], [2.55, 7.51, 27.83], [-0.11, 4.89, 28.23], [-0.01, 4.95, 7.32], [-2.47, 2.48, 7.75], [0.0, 4.96, 9.86], [-2.48, 4.96, 9.89], [0.01, 2.48, 9.89], [-2.48, 2.48, 12.13], [0.0, 9.92, 12.47], [-2.48, 2.48, 15.19], [0.0, 9.92, 15.54], [-2.48, 2.48, 17.77], [0.0, 2.48, 17.77], [-2.48, 4.96, 17.77], [0.0, 4.96, 20.01], [-2.48, 2.48, 20.35], [0.0, 4.96, 23.08], [-2.48, 2.48, 23.42], [0.0, 9.91, 25.69], [2.49, 9.92, 25.62], [-0.02, 12.38, 25.65], [-2.48, 2.46, 27.8], [0.14, 9.83, 28.23], [-1.29, 4.46, 53.11], [-0.05, 6.94, 51.44], [-1.91, 6.32, 50.15], [0.57, 5.08, 50.15], [-1.29, 4.46, 48.86], [-0.05, 6.94, 47.25], [-1.29, 4.46, 44.96], [-0.05, 6.94, 43.37], [-1.91, 6.32, 42.14], [0.57, 5.08, 42.14], [-1.29, 4.46, 40.9], [-0.05, 6.94, 39.31], [-1.29, 4.46, 37.02], [-0.04, 6.94, 35.43], [-1.9, 6.31, 34.22], [0.57, 5.07, 34.18], [-1.29, 4.48, 32.94], [-0.07, 6.99, 31.32], [1.19, 9.42, 53.11], [-2.53, 1.98, 51.44], [0.57, 11.28, 50.15], [3.05, 10.04, 50.15], [1.19, 9.42, 48.86], [-2.53, 1.98, 47.25], [1.19, 9.42, 44.96], [-2.53, 1.98, 43.37], [0.57, 11.28, 42.14], [3.05, 10.04, 42.14], [1.19, 9.42, 40.9], [-2.53, 1.98, 39.31], [1.19, 9.42, 37.02], [-2.52, 1.98, 35.38], [0.57, 11.28, 34.16], [3.05, 10.04, 34.14], [1.17, 9.41, 32.93], [-2.54, 2.01, 31.27], [-0.05, 0.74, 53.11], [1.19, 3.22, 51.44], [-0.67, 2.6, 50.15], [-8.11, 6.32, 50.15], [-0.05, 0.74, 48.86], [1.19, 3.22, 47.25], [-0.05, 0.74, 44.96], [1.19, 3.22, 43.37], [-0.67, 2.6, 42.14], [-8.11, 6.32, 42.14], [-0.05, 0.74, 40.9], [1.19, 3.22, 39.31], [-0.05, 0.74, 37.02], [1.17, 3.21, 35.41], [-0.67, 2.59, 34.14], [-8.12, 6.31, 34.18], [-0.04, 0.73, 32.91], [1.27, 3.18, 31.29], [-6.25, 6.94, 53.11], [-5.01, 9.42, 51.44], [-6.87, 8.8, 50.15], [-4.39, 7.56, 50.15], [-6.25, 6.94, 48.86], [-5.01, 9.42, 47.25], [-6.25, 6.94, 44.96], [-5.01, 9.42, 43.37], [-6.87, 8.8, 42.14], [-4.39, 7.56, 42.14], [-6.25, 6.94, 40.9], [-5.01, 9.42, 39.31], [-6.25, 6.94, 37.02], [-5.02, 9.42, 35.46], [-6.88, 8.79, 34.23], [-4.39, 7.55, 34.25], [-6.23, 6.94, 32.99], [-5.0, 9.36, 31.46], [2.43, 5.7, 53.11], [3.67, 8.18, 51.44], [1.81, 7.56, 50.15], [-5.63, 11.28, 50.15], [2.43, 5.7, 48.86], [3.67, 8.18, 47.25], [2.43, 5.7, 44.96], [3.67, 8.18, 43.37], [1.81, 7.56, 42.14], [-5.63, 11.28, 42.14], [2.43, 5.7, 40.9], [3.67, 8.18, 39.31], [2.43, 5.7, 37.02], [3.66, 8.19, 35.41], [1.8, 7.56, 34.18], [-5.64, 11.28, 34.22], [2.44, 5.69, 32.97], [3.63, 8.1, 31.29], [-3.77, 11.9, 53.11], [-7.49, 4.46, 51.44], [-4.39, 13.76, 50.15], [-1.91, 12.52, 50.15], [-3.77, 11.9, 48.86], [-7.49, 4.46, 47.25], [-3.77, 11.9, 44.96], [-7.49, 4.46, 43.37], [-4.39, 13.75, 42.14], [-1.91, 12.52, 42.14], [-3.77, 11.9, 40.9], [-7.49, 4.46, 39.31], [-3.77, 11.9, 37.02], [-7.5, 4.46, 35.42], [-4.4, 13.76, 34.17], [-1.91, 12.52, 34.2], [-3.77, 11.88, 32.98], [-7.48, 4.43, 31.3], [-5.01, 3.22, 53.11], [-3.77, 5.7, 51.44], [-5.63, 5.08, 50.15], [-3.15, 3.84, 50.15], [-5.01, 3.22, 48.86], [-3.77, 5.7, 47.25], [-5.01, 3.22, 44.96], [-3.77, 5.7, 43.37], [-5.63, 5.08, 42.14], [-3.15, 3.84, 42.14], [-5.01, 3.22, 40.9], [-3.77, 5.7, 39.31], [-5.01, 3.22, 37.02], [-3.76, 5.68, 35.44], [-5.62, 5.07, 34.2], [-3.14, 3.84, 34.16], [-5.02, 3.23, 32.94], [-3.71, 5.78, 31.36], [-2.53, 8.18, 53.11], [-1.29, 10.66, 51.44], [-3.15, 10.04, 50.15], [-0.67, 8.8, 50.15], [-2.53, 8.18, 48.86], [-1.29, 10.66, 47.25], [-2.53, 8.18, 44.96], [-1.29, 10.66, 43.37], [-3.15, 10.04, 42.14], [-0.67, 8.8, 42.14], [-2.53, 8.18, 40.9], [-1.29, 10.66, 39.31], [-2.53, 8.18, 37.02], [-1.28, 10.67, 35.44], [-3.15, 10.04, 34.25], [-0.66, 8.81, 34.21], [-2.54, 8.18, 33.01], [-1.39, 10.69, 31.34]], "largest_force_eV_per_A": 0.066}, "notes_on_the_results": {"warnings": ["In the slab of NdOBr, the elements' potentials have shifted from the bulk's by amounts that differ by 0.29 eV, and their mean places its edges."]}, "run_times": ["structure search with the learned potential PET-MAD and D3 (249 atoms): 243 s on 16 vCPUs (AMD EPYC).", "r²SCAN+rVV10 potentials and edges of a bulk crystal in our DFT code, 2 runs (6 to 7 atoms): 7 to 9 s each on 16 vCPUs (AMD EPYC).", "HSE06 band edges of a bulk crystal in our DFT code (7 atoms): 10 s on 16 vCPUs (AMD EPYC).", "HSE06 band edges of a bulk crystal in our DFT code (6 atoms): 27 s on 16 vCPUs (AMD EPYC).", "r²SCAN+rVV10 relaxation of a slab in our DFT code, 3 runs (105 to 249 atoms): 43 to 2,671 s each on 16 vCPUs (Intel Xeon).", "r²SCAN+rVV10 single point of a slab in our DFT code, 3 runs (105 to 249 atoms): 32 to 673 s each on 16 vCPUs (AMD EPYC, Intel Xeon)."]}